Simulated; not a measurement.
{"formula": "CdGaSbSe", "space_group": "R3m", "property": "lattice thermal conductivity", "of": {"temperature_K": 300}, "method": {"name": "the phonons' Boltzmann equation with three-phonon, four-phonon and isotope scattering, and wave-like tunnelling between branches, on forces from r²SCAN+rVV10", "program": "The DFT code, phono3py 4.13 and FourPhonon 1.3, with our own scripts for the force constants", "known_error": "In our test of r²SCAN near 300 K on 44 crystals that are bonded in three dimensions, it lay typically 13% above single crystals' measured values and 50% above polycrystals', and one in ten was off by a factor of 2."}, "notes": ["The crystal is taken as perfectly ordered, and any mixing of its elements on one kind of site, as in a solid solution, would usually lower the conductivity, and greatly if their masses differ widely.", "The conductivity is a mean over directions, for the perfect lattice as it is at 0 K, whether or not that survives to this temperature.", "The force constants were fitted to the forces in 150 randomly displaced supercells, with Born charges found by perturbation theory with r²SCAN.", "The strongest bonds set the cubic forces' share, which says little of a loosely held atom.", "The carriers' medians are weighted by the heat that each mode carries, and that of the free path needn't be the product of the other two. These medians follow whichever modes still carry the heat, so more scattering can raise them.", "Branches are counted from the lowest at each wavevector.", "The phonons' mesh has 3,249 wavevectors, and a listed mode's share of the heat is that of all its equivalent wavevectors together. The modes nearest Γ also stand for the longer waves that the mesh misses, so their shares, and those of the lowest frequencies, depend on the mesh. The four-phonon rates are sampled at random, so the lifetime and share of a mode that is scattered mostly that way can be far off.", "Tunnelling between branches is in the conductivity, and is left out of the shares of the heat and of the medians.", "The grains' walls are taken to scatter every phonon. The values by axis within one grain have the bulk crystal's tunnelling.", "Wavevectors q are in the reciprocal axes of the conventional cell.", "The values leave out spin–orbit coupling.", "The remaining notes are on the crystal's structure and ground state.", "Without spin–orbit coupling, a narrow gap in r²SCAN+rVV10 of a compound of Sb, Te, Hg or Tl can be too wide as well as too narrow.", "With spin–orbit coupling a gap in r²SCAN+rVV10 is usually too narrow, so it needn't be nearer the real one than the gap without."], "structure": {"cell": {"a": 4.305, "c": 21.238}, "sites": [["Cd", "3a", 0, 0, 0], ["Ga", "3a", 0, 0, 0.4956], ["Sb", "3a", 0, 0, 0.8692], ["Se", "3a", 0, 0, 0.3799]], "relaxed_in": "r²SCAN+rVV10", "starting_structure": "a guess, made by putting other elements into a structure that a learned potential had relaxed, and scaling its cell"}, "values": {"conductivity_W_per_m_K": 8.7, "conductivity_by_axis_W_per_m_K": {"a": 9.1, "b": 9.1, "c": 7.9}, "isotopically_pure_conductivity_W_per_m_K": 8.9, "conductivity_in_100_nm_grains_W_per_m_K": 4.3, "conductivity_by_axis_within_one_100_nm_grain_W_per_m_K": {"a": 4.7, "b": 4.7, "c": 3.5}, "frequency_below_which_heat_is_carried_in_100_nm_grains_cm-1": {"50%": 52, "90%": 100}, "percent_of_heat_by_the_lowest_three_branches_in_100_nm_grains": 57, "lattice_thermal_diffusivity_mm2_per_s": 6.2, "isochoric_heat_capacity_MJ_per_m3_K": 1.4, "heat_carriers": {"median_free_path_nm": 110, "median_speed_km_per_s": 2.0, "median_lifetime_ps": 61, "percent_of_heat_capacity_that_carries_half_the_heat": 1.3}, "frequency_below_which_heat_is_carried_cm-1": {"50%": 34, "90%": 74}, "percent_of_heat_by_frequency_cm-1": {"0 to 10": 9, "10 to 20": 16, "20 to 30": 17, "30 to 40": 16, "40 to 50": 9, "50 to 60": 10, "60 to 70": 9, "70 to 80": 5, "80 to 90": 2, "90 to 100": 1, "over 100": 5}, "percent_of_heat_by_branch": {"1": 22, "2": 27, "3": 24, "4": 11, "5": 13, "6": 2, "7 to 12": 2}, "modes_that_carry_the_most_heat": [{"branch": 3, "at": "q = (1/19, 0, 0)", "equivalent_wavevectors": 6, "frequency_cm-1": 19, "speed_km_per_s": 4.0, "lifetime_ps": 210, "percent_of_heat": 4.6}, {"branch": 2, "at": "q = (1/19, 0, 0)", "equivalent_wavevectors": 6, "frequency_cm-1": 10, "speed_km_per_s": 2.1, "lifetime_ps": 720, "percent_of_heat": 4.3}, {"branch": 1, "at": "q = (1/19, 0, 0)", "equivalent_wavevectors": 6, "frequency_cm-1": 8, "speed_km_per_s": 2.0, "lifetime_ps": 590, "percent_of_heat": 3.0}, {"branch": 3, "at": "q = (1/19, 0, 1/3)", "equivalent_wavevectors": 6, "frequency_cm-1": 26, "speed_km_per_s": 3.8, "lifetime_ps": 130, "percent_of_heat": 2.3}, {"branch": 3, "at": "q = (0, 1/19, 1/3)", "equivalent_wavevectors": 6, "frequency_cm-1": 28, "speed_km_per_s": 3.9, "lifetime_ps": 110, "percent_of_heat": 2.1}, {"branch": 3, "at": "q = (1/19, 1/19, 1/3)", "equivalent_wavevectors": 12, "frequency_cm-1": 37, "speed_km_per_s": 3.5, "lifetime_ps": 72, "percent_of_heat": 1.8}, {"branch": 3, "at": "q = (1/19, 1/19, 0)", "equivalent_wavevectors": 6, "frequency_cm-1": 31, "speed_km_per_s": 3.5, "lifetime_ps": 120, "percent_of_heat": 1.5}, {"branch": 2, "at": "q = (1/19, 0, 1/3)", "equivalent_wavevectors": 6, "frequency_cm-1": 16, "speed_km_per_s": 2.1, "lifetime_ps": 250, "percent_of_heat": 1.4}], "heat_capacity_weighted_anharmonic_linewidth_percent_of_frequency": 1.4, "cubic_forces_at_classical_thermal_displacements_percent_of_harmonic": 19, "four_phonon_percent_of_heat_carrying_phonons_scattering": 19, "tunnelling_percent_of_conductivity": 1}, "ground_state": {"method": "r²SCAN+rVV10", "program": "dft", "energy_above_hull_meV_per_atom": 13, "magnetic_order": "none"}, "notes_on_the_results": {"notes": ["The conductivity would be 26% higher without four-phonon scattering, and 2% lower in the relaxation-time approximation.", "Our own correction for the longest sound waves, which phono3py's mesh samples poorly, gives 11% of the conductivity.", "By the fitted force constants, the lowest optical mode at Γ is 39 cm⁻¹, moving the atoms mostly perpendicular to c, with 35% of its kinetic energy on Cd, 32% on Sb, 18% on Ga and 15% on Se; and the lowest mode of the waves that double the cell, at q = (0, 0, 3/2), is 29 cm⁻¹, moving the atoms mostly perpendicular to c, with 31% of its kinetic energy on Cd, 31% on Sb, 20% on Ga and 19% on Se. Under 40 cm⁻¹ the fit can be off by tens of cm⁻¹, and can hide a weak instability.", "A separate calculation of its harmonic spectrum, by frozen waves, found no imaginary mode at its own wavevectors."]}, "run_times": {"this_property": ["Drawing of randomly displaced supercells: 2 s on 4 vCPUs (Intel Xeon).", "r²SCAN+rVV10 single point, 78 runs: from 8 s (20 atoms, 18 k-points) to 26 s (28 atoms, 12 k-points) on 16 vCPUs, summing to 16 min.", "r²SCAN+rVV10 single point, 76 runs: from 9 s (16 atoms, 2×2×2 k-mesh) to 28 s (28 atoms, 8 k-points) on 4 vCPUs (AMD EPYC), summing to 25 min.", "r²SCAN DFPT permittivity and Born charges with their ground state (4 atoms, 392 k-points, further k-points of its own for the field's response): 45 s on 16 vCPUs (AMD EPYC).", "phono3py and FourPhonon, phonon Boltzmann transport with three-phonon scattering and randomly sampled four-phonon processes, after a fit of force constants to given forces (4 atoms, 3,249 three-phonon q-points): 1.9 min on 16 vCPUs (Intel Xeon).", "Together these used 6.6 vCPU-hours."]}}